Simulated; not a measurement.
{"title": "The binding of N–N pairs in RuAl", "host": {"structure": "CsCl type", "space_group": "Pm-3m (221)", "sites_in_the_supercell": 108, "its_shortest_side_Å": 12.7}, "method": "Plane-wave PAW DFT in VASP 6.6.1, at 0 K and with no zero-point energy, in one periodic supercell of the ideal crystal. The learned potential PET-MAD proposed starts, and r²SCAN relaxed them. PBEsol and RPBE are single points on those structures, scaled to each one's own volume, and might themselves prefer others. All three share r²SCAN's corrections for a denser k-mesh and for elastic images. Relaxations were at a fixed lattice, at 420 eV on a 2×2×2 Γ-centred mesh. The pairs' began shaken, and any symmetry that they nearly ended with was then made exact. The guests' values are from final single points at 500 eV, on a 4×4×4 Γ-centred mesh, with Gaussian smearing of 0.2 eV extrapolated to none. The denser mesh is 5×5×5 Γ-centred, with r²SCAN's density held, so VASP warns of its stress and forces, which aren't used. The potential relaxed 39 placings of the pair, and r²SCAN 4 of those: the nearest few, and the potential's lowest. So a lower form, or a bound one further apart, can have been missed. Sites are compared without the correction for images, in the limit where the host is rich in Ru, and another composition can favour another site. No run with a guest had spin.", "definitions": "A binding energy is the total energy of the two lone guests' cells, less that of the pair's cell and the perfect one, so it's positive where they attract. It's corrected for each cell's elastic energy with its periodic images, by point dipoles in an anisotropic continuum, from r²SCAN's stresses and stiffness in all three methods. Each guest is on the site that r²SCAN found lowest for it alone, of those listed as tried, and may shift in a pair. Only the lowest place of each sort is given, and another, such as a second kind of void, can lie within 0.03 eV. The host lacks only the atoms that the guests replace. No further vacancy, antisite or third guest takes part, and nothing precipitates, though any of those may lie far lower. Spins are collinear, with no spin–orbit coupling. A relaxation volume is that by which the free crystal would swell, and a moment is that in the atom's own sphere. A guest's neighbours are the host's atoms up to 0.35 Å beyond its nearest. A lone guest's offset of under 0.1 Å from its site may only be left from a shaken start.", "lab_check": "Pairs in compounds haven't been checked against measurements.", "known_errors": "The cell's size is probably the largest error. Going from 108 to 256 atoms moved r²SCAN's binding energy of the closest pair by 0.004 eV (2%) for Al–Al in Cu and 0.005 (10%) for Cu–Cu in Al, but by 0.08 (48%) for Ti–O in Al, whose greatest fell by 0.06 (60%). So one of under about 0.1 eV may be the cell's, even where the methods agree. Relaxing at the coarser settings can leave 0.02 eV, which is 20% of a weak binding of 0.1 eV. In five cases, denser meshes moved r²SCAN's by up to 0.024 eV (at most 14% of a case's largest), and the other two methods', with the shared correction, by up to 0.04 (at most 42%). In two, a higher cutoff with harder datasets moved them by up to 0.008 eV (5%). Those tests moved a lone guest's relaxation volume by up to 1.3 Å³ (20%). A harder search with the same potential, from another seed, found no lower pair in 6 of 6 cases. All these tests were in Al or Cu, but for one of the self-consistent mesh in Mo. Halving the smearing moves a binding energy by 0.005 eV on average (5% of a weak one), and by up to 0.025. No second code has repeated these values.", "host's_volume_per_atom_Å³": {"r²SCAN": 13.27, "PBEsol": 13.19, "RPBE": 13.78}, "lone_guests_in_r²SCAN": {"N": {"site": "between the sites", "other_sites_tried_eV_above_it": {"off-centre in a vacancy of Al": 2.06, "off-centre in a vacancy of Ru": 1.46}, "neighbours_Å": "2 Al at 1.82, 4 Ru at 2.11", "Bader_charge": -1.69, "relaxation_volume_Å³": 7.2, "principal_elastic_dipoles_eV": [7.2, 7.2, 15.5]}}, "pairs": [{"distance_Å": 2.43, "binding_energy_eV": {"r²SCAN": -0.67, "PBEsol": -0.68, "RPBE": -0.628}, "of_which_the_corrections_eV": {"for_images": 0.034, "to_the_densest_mesh": -0.009}, "r²SCAN": {"shared_neighbours": 1, "change_in_relaxation_volume_Å³": 0.7, "host's_largest_move_Å": 0.39, "first N": {"neighbours_Å": "1 Al at 1.79, 1 Al at 1.85, 2 Ru at 2.07", "Bader_charge": -1.63}, "second N": {"neighbours_Å": "1 Al at 1.79, 1 Al at 1.85, 2 Ru at 2.07", "Bader_charge": -1.63}}}, {"distance_Å": 3.02, "binding_energy_eV": {"r²SCAN": -0.195, "PBEsol": -0.207, "RPBE": -0.193}, "of_which_the_corrections_eV": {"for_images": 0.048, "to_the_densest_mesh": -0.009}, "r²SCAN": {"shared_neighbours": 2, "change_in_relaxation_volume_Å³": 0.2, "host's_largest_move_Å": 0.35, "first N": {"neighbours_Å": "2 Al at 1.84, 2 Ru at 2.07, 2 Ru at 2.14", "Bader_charge": -1.68}, "second N": {"neighbours_Å": "2 Al at 1.84, 2 Ru at 2.07, 2 Ru at 2.14", "Bader_charge": -1.68}}}, {"distance_Å": 3.65, "binding_energy_eV": {"r²SCAN": -0.1, "PBEsol": -0.083, "RPBE": -0.086}, "of_which_the_corrections_eV": {"for_images": 0.028, "to_the_densest_mesh": -0.007}, "r²SCAN": {"shared_neighbours": 1, "change_in_relaxation_volume_Å³": 0.0, "host's_largest_move_Å": 0.34, "first N": {"neighbours_Å": "1 Al at 1.82, 1 Al at 1.83, 3 Ru at 2.10, 1 Ru at 2.11", "Bader_charge": -1.69}, "second N": {"neighbours_Å": "1 Al at 1.82, 1 Al at 1.83, 3 Ru at 2.10, 1 Ru at 2.11", "Bader_charge": -1.69}}}, {"distance_Å": 4.24, "binding_energy_eV": {"r²SCAN": -0.054, "PBEsol": -0.047, "RPBE": -0.047}, "of_which_the_corrections_eV": {"for_images": 0.051, "to_the_densest_mesh": -0.006}, "r²SCAN": {"shared_neighbours": 1, "change_in_relaxation_volume_Å³": 0.2, "host's_largest_move_Å": 0.33, "first N": {"neighbours_Å": "2 Al at 1.82, 1 Ru at 2.09, 2 Ru at 2.10, 1 Ru at 2.12", "Bader_charge": -1.7}, "second N": {"neighbours_Å": "2 Al at 1.82, 1 Ru at 2.09, 2 Ru at 2.10, 1 Ru at 2.12", "Bader_charge": -1.7}}}], "greatest_binding_energy_of_these_eV": {"r²SCAN": -0.054, "PBEsol": -0.047, "RPBE": -0.047}, "the_methods'_agreement": {"the_closest_form": "repels in r²SCAN, PBEsol and RPBE", "each_method's_lowest_form": "repels in r²SCAN, PBEsol and RPBE", "methods_that_prefer_another_form_than_r²SCAN's_by_over_0.02_eV": "none"}, "atoms_near_r²SCAN's_lowest_pair_Å": "N 0.00 0.00 0.00; N -3.00 0.00 -3.00; Al -0.01 -1.82 -0.01; Al -2.99 1.82 -2.99; Al -2.99 -1.82 -2.99; Al -0.01 1.82 -0.01; Ru 1.48 0.00 1.48; Ru -4.48 0.00 -4.48; Ru -1.50 0.00 1.47; Ru 1.47 0.00 -1.50; Ru -4.46 0.00 -1.50; Ru -1.50 0.00 -4.46; Ru -1.50 0.00 -1.50; Al 0.00 1.52 2.98; Al 0.00 -1.52 2.98; Al 2.98 1.52 0.00; Al -5.98 1.52 -3.00; Al 2.98 -1.52 0.00; Al -5.98 -1.52 -3.00; Al -3.00 1.52 -5.98; Al -3.00 -1.52 -5.98; Al -3.00 1.56 0.00; Al -3.00 -1.56 0.00; Al 0.00 1.56 -3.00; Al 0.00 -1.56 -3.00", "run_times": ["a reference's energy against its size, by r²SCAN in VASP, 3 runs (2 to 4 atoms): 88 to 187 s each on 32 vCPUs (AMD EPYC).", "a reference's energy against its size, by PBEsol in VASP (2 atoms): 73 s on 32 vCPUs (AMD EPYC).", "a reference's energy against its size, by RPBE in VASP (2 atoms): 58 s on 32 vCPUs (Intel Xeon).", "a relaxation by r²SCAN at the quick settings, in VASP, 14 runs (108 to 110 atoms): 2,525 to 19,289 s each on 32 vCPUs (AMD EPYC, Intel Xeon).", "the strained host, for its stiffness, by r²SCAN in VASP, 6 runs (2 atoms): 704 to 907 s each on 32 vCPUs (AMD EPYC, Intel Xeon).", "tests of the perfect cell for a distortion and a moment, by r²SCAN in VASP (108 atoms): 12,940 s on 32 vCPUs (AMD EPYC).", "a single point by r²SCAN at the final settings, and on a denser mesh with its density held, in VASP, 8 runs (108 to 110 atoms): 2,471 to 13,847 s each on 32 vCPUs (AMD EPYC, Intel Xeon).", "a search with the learned potential PET-MAD, 7 runs: 35 to 96 s each on 8 vCPUs (AMD EPYC, Intel Xeon).", "a single point by PBEsol at the final settings, in VASP, 6 runs (108 to 110 atoms): 596 to 2,901 s each on 32 vCPUs (AMD EPYC, Intel Xeon).", "a single point by RPBE at the final settings, in VASP, 6 runs (108 to 110 atoms): 871 to 3,939 s each on 32 vCPUs (AMD EPYC, Intel Xeon)."]}